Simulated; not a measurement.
{"material": "Fm-3m Pt(100) on P4/nmm Ba₂OTe(001)", "family": "metals on semiconductors and insulators", "design": {"substrate": "Ba2OTe", "film": "Pt", "fit": 1}, "method": "One abrupt interface between two stoichiometric slabs in vacuum, at 0 K, with the film strained to the substrate. Indices are on the axes of each space group's standard setting. Each crystal was relaxed beforehand in r²SCAN+rVV10 in VASP. The learned potential PET-MAD ranked its faces and endings, and with D3 chose the arrangement, and but for magnetic metals and some other magnets set the film's thinning and inner displacements and each slab's far face, which DFT holds as they are. r²SCAN+rVV10 in our DFT code (PAW, 480 eV, dipole correction) relaxed up to 6 Å on each side of the interface, and the same atoms of each slab alone, for up to three pairs of endings. The values are those of the pair with the highest work of separation less the cost of its two cuts, which is the potential's less what the bare slabs gain in DFT. Band edges are those of the unstrained bulk crystals in HSE06, plus any spin–orbit shift from r²SCAN in VASP, lined up by the atoms' potentials in each slab's middle, and followed to the interface along any field there.", "check_against_measurements": {"summary": "The barriers were compared with published measurements on 249 pairs, whatever face was measured and with a pair's two barriers related by its measured gap, and were 0.45 eV off for electrons and 0.53 for holes (root mean square), with the largest misses on wide gaps. Their differences between two substrates under one metal beat predicting none, though for electrons only narrowly without the gaps of over 5 eV, but those between two metals on one substrate didn't: they were 0.44 eV off against 0.38, though 70% of those measured at 0.2 eV or more had the right sign. The works were compared with those of 62 pairs, mostly from liquid drops on ceramics or glass and then raised by 28% (the median by which the solid metals' calculated surface energies exceed their liquids' measured surface tensions), and were 0.76 J/m² too high on average, most of all on nitrides, SiC and diamond, and their differences were worse than predicting none (1.04 against 0.54 J/m²). The dipole is unchecked. Where two metals' barriers were calculated to differ by 0.65 eV or more, the measured difference was typically a third of that, so a ranking of metals is the calculation's, and may not hold in real contacts. The 25 electron barriers that were calculated at 0.6 eV or less, with 1.5 eV or more for holes, were 0.5 eV too low on average. About a fifth of the library was added after this comparison: most of its magnets, ordered alloys and semimetals, every crystal of over 24 atoms, and those with Pr, Nd or a noble gas. Eleven electron barriers with those metals, seven of them Cr's, were then 0.77 eV off, or 0.43 without Cr on BN, which was 2.2 eV too low. Three more were stopped unfinished.", "properties": {"electron barrier": {"bar": "missed, with an error in a change of substrate of 0.63 eV, against a bar of 0.40 and 1.31 for predicting no change", "least_change_taken_as_resolved": "0.65 eV"}, "hole barrier": {"bar": "missed, with an error in a change of substrate of 0.80 eV, against a bar of 0.40 and 1.71 for predicting no change", "least_change_taken_as_resolved": "0.8 eV"}}, "failed": {"a barrier's change between two metals on one substrate": "an error of 0.44 eV, against a bar of 0.40 and 0.38 for predicting no change", "work of separation": "an error in a change of 1.04 J/m², against a bar of 0.45 and 0.54 for predicting no change"}}, "known_limit": "Against measurements of liquid metals on crystals with a gap, this method's works of separation did worse than predicting no change. They are those of ideal, clean faces, and can be many times the measured ones, above all on diamond, SiC and nitrides.", "warnings": ["Nothing tests how far the two crystals would react in time, or whether this interface could be grown. Other faces, endings or oxygen contents can give very different values."], "caution": "Some of these results are doubtful; see the notes after them.", "substrate": {"formula": "Ba2OTe", "space_group": "P4/nmm", "lattice_lengths_A": [5.042, 5.042, 9.982], "face": "(001)", "cells_in_the_ending": 1, "outer_planes_before_relaxing": "Ba, Te at 0.4 Å, O at 2.4 Å", "on_the_relaxed_bare_face": "each element's outermost atom lies at a depth of 0.0 Å for Ba, 0.3 Å for Te and 2.4 Å for O", "hse06_gap_eV": 2.42, "r2scan_rvv10_gap_without_spin_orbit_coupling_eV": 2.1, "spin_orbit_coupling_included": true, "bare_ionisation_energy_eV": 4.35, "bare_electron_affinity_eV": 1.94}, "film": {"formula": "Pt", "space_group": "Fm-3m", "lattice_lengths_A": [3.935, 3.935, 3.935], "face": "(100)", "cells_in_the_ending": 1, "outer_planes_before_relaxing": "Pt, Pt at 2.0 Å", "note": "The lattice lengths are the unstrained crystal's, and the bare levels the strained film's.", "bare_work_function_eV": 5.81}, "fit": "13 cells of Pt(100) on 4 of Ba₂OTe(001), with [05-1] along [100], in 101.7 Å² and 142 atoms; the film is strained by +0.5% and +0.5% in the plane and −0.7% along its normal", "values": {"electron_barrier_eV": 0.23, "hole_barrier_eV": 2.19, "work_of_separation_J_per_m2": 1.52, "shortest_distance_across_A": 2.65, "interface_dipole_eV": 3.64}, "standard_errors": {}, "definitions": {"electron_barrier_eV": "The substrate's conduction edge less the Fermi level.", "hole_barrier_eV": "The Fermi level less the substrate's valence edge.", "work_of_separation_J_per_m2": "The energy to part the interface into two relaxed slabs, with the film still strained.", "shortest_distance_across_A": "The shortest distance between an atom of the substrate and one of the film.", "interface_dipole_eV": "How far joining raises the film's levels against the substrate's, from where a common vacuum level puts them."}, "search": ["the learned potential PET-MAD, with D3's dispersion, relaxed 32 placings, and has a work of separation of 1.39 J/m² for this one", "Ba₂OTe ends, before relaxing and in one cell of its face, in Ba, Te at 0.4 Å, O at 2.4 Å"], "other_endings": [], "bonding": "shortest distance across 2.65 Å (Pt–Te, the film's atom first); contacts within 1.17 times their covalent radii and 0.7 Å of both atoms' shortest: Pt–Te 8.9 per nm² at 2.65–2.81 Å, Pt–Ba 7.9 per nm² at 2.92–3.26 Å", "structure": {"cell_A": [[10.083, 0.0, 0.0], [0.0, 10.083, 0.0], [0.0, 0.0, 43.2]], "symbols": "Ba Te O Ba Ba O Te Ba Ba Te O Ba Ba O Te Ba Ba Te O Ba Ba O Te Ba Ba Te O Ba Ba O Te Ba Ba Te O Ba Ba O Te Ba Ba Te O Ba Ba O Te Ba Ba Te O Ba Ba O Te Ba Ba Te O Ba Ba O Te Ba Pt Pt Pt Pt Pt Pt Pt Pt Pt Pt Pt Pt Pt Pt Pt Pt Pt Pt Pt Pt Pt Pt Pt Pt Pt Pt Pt Pt Pt Pt Pt Pt Pt Pt Pt Pt Pt Pt Pt Pt Pt Pt Pt Pt Pt Pt Pt Pt Pt Pt Pt Pt Pt Pt Pt Pt Pt Pt Pt Pt Pt Pt Pt Pt Pt Pt Pt Pt Pt Pt Pt Pt Pt Pt Pt Pt Pt Pt", "substrate_atoms": 64, "positions_from_the_learned_potential_A": [[0.0, 2.52, 7.22], [2.52, 0.0, 7.54], [0.0, 2.53, 9.6], [10.08, 10.08, 10.5], [2.51, 2.52, 10.5], [2.52, 0.0, 11.38], [0.0, 2.52, 13.46], [2.52, 0.0, 13.82], [0.0, 2.52, 17.13], [2.52, 0.0, 17.49], [0.0, 2.52, 19.57], [10.08, 0.02, 20.44], [2.51, 2.52, 20.44], [2.54, 10.03, 21.22], [0.0, 2.52, 23.39], [2.47, 10.07, 23.72], [0.0, 7.57, 7.22], [2.52, 5.04, 7.54], [0.0, 7.57, 9.6], [10.08, 5.04, 10.5], [2.51, 7.56, 10.5], [2.52, 5.04, 11.38], [0.0, 7.56, 13.46], [2.52, 5.04, 13.82], [0.0, 7.56, 17.13], [2.52, 5.04, 17.49], [0.0, 7.56, 19.57], [0.0, 5.03, 20.44], [2.5, 7.55, 20.36], [2.57, 5.07, 21.22], [0.0, 7.56, 23.82], [2.54, 4.99, 23.72], [5.05, 2.52, 7.22], [7.56, 0.0, 7.54], [5.05, 2.53, 9.6], [5.04, 10.08, 10.5], [7.56, 2.52, 10.5], [7.56, 0.0, 11.38], [5.04, 2.52, 13.46], [7.56, 0.0, 13.82], [5.04, 2.52, 17.13], [7.56, 0.0, 17.49], [5.04, 2.52, 19.57], [5.03, 0.02, 20.36], [7.57, 2.53, 20.44], [7.5, 10.06, 21.22], [5.04, 2.52, 23.82], [7.55, 0.05, 23.72], [5.05, 7.57, 7.22], [7.56, 5.04, 7.54], [5.05, 7.57, 9.6], [5.04, 5.04, 10.5], [7.56, 7.56, 10.5], [7.56, 5.04, 11.38], [5.04, 7.56, 13.46], [7.56, 5.04, 13.82], [5.04, 7.56, 17.13], [7.56, 5.04, 17.49], [5.04, 7.56, 19.57], [5.05, 5.03, 20.36], [7.58, 7.57, 20.36], [7.53, 5.1, 21.22], [5.05, 7.56, 24.52], [7.62, 5.05, 23.73], [4.28, 1.36, 35.98], [4.66, 9.5, 34.09], [4.27, 1.35, 32.14], [4.66, 9.49, 30.19], [4.31, 1.33, 28.23], [4.66, 9.58, 26.25], [8.15, 2.13, 35.98], [8.54, 0.19, 34.09], [8.15, 2.13, 32.14], [8.54, 0.19, 30.19], [8.14, 2.12, 28.27], [8.59, 0.22, 26.44], [5.83, 3.68, 35.98], [6.21, 1.74, 34.09], [5.82, 3.68, 32.14], [6.2, 1.74, 30.2], [5.79, 3.7, 28.23], [6.26, 1.76, 26.21], [1.95, 2.91, 35.98], [2.34, 0.97, 34.09], [1.95, 2.91, 32.14], [2.33, 0.96, 30.19], [1.95, 2.92, 28.27], [2.31, 1.01, 26.44], [9.7, 4.46, 35.98], [0.01, 2.52, 34.09], [9.7, 4.46, 32.14], [0.01, 2.52, 30.21], [9.69, 4.46, 28.27], [0.01, 2.52, 26.1], [7.38, 6.01, 35.98], [7.77, 4.07, 34.09], [7.38, 6.01, 32.14], [7.76, 4.07, 30.2], [7.39, 6.02, 28.23], [7.79, 4.03, 26.44], [5.05, 7.56, 35.98], [5.44, 5.62, 34.09], [5.05, 7.56, 32.14], [5.43, 5.63, 30.19], [5.05, 7.56, 28.24], [5.44, 5.54, 26.25], [3.5, 5.23, 35.98], [3.89, 3.29, 34.09], [3.5, 5.23, 32.14], [3.9, 3.29, 30.2], [3.51, 5.22, 28.23], [3.84, 3.28, 26.21], [1.17, 6.79, 35.98], [1.56, 4.85, 34.09], [1.17, 6.78, 32.14], [1.56, 4.85, 30.2], [1.19, 6.82, 28.23], [1.52, 4.82, 26.44], [8.93, 8.34, 35.98], [9.32, 6.4, 34.09], [8.93, 8.34, 32.14], [9.32, 6.41, 30.2], [8.91, 8.3, 28.23], [9.33, 6.35, 26.21], [6.6, 9.89, 35.98], [6.99, 7.95, 34.09], [6.6, 9.89, 32.14], [6.98, 7.95, 30.19], [6.59, 9.89, 28.23], [7.07, 7.95, 26.25], [2.72, 9.11, 35.98], [3.11, 7.17, 34.09], [2.72, 9.11, 32.14], [3.11, 7.17, 30.19], [2.71, 9.1, 28.23], [3.03, 7.17, 26.25], [0.4, 0.58, 35.98], [0.78, 8.72, 34.09], [0.4, 0.58, 32.14], [0.78, 8.71, 30.2], [0.4, 0.57, 28.27], [0.76, 8.77, 26.2]], "relaxed_positions_A": [[0.0, 2.52, 7.22], [2.52, 0.0, 7.54], [0.0, 2.53, 9.6], [10.08, 10.08, 10.5], [2.51, 2.52, 10.5], [2.52, 0.0, 11.38], [0.0, 2.52, 13.46], [2.52, 0.0, 13.82], [0.0, 2.52, 17.13], [2.52, 0.0, 17.49], [0.0, 2.52, 19.57], [10.08, 0.02, 20.48], [2.51, 2.52, 20.48], [2.56, 10.03, 21.23], [0.0, 2.52, 23.4], [2.48, 10.06, 23.76], [0.0, 7.57, 7.22], [2.52, 5.04, 7.54], [0.0, 7.57, 9.6], [10.08, 5.04, 10.5], [2.51, 7.56, 10.5], [2.52, 5.04, 11.38], [0.0, 7.56, 13.46], [2.52, 5.04, 13.82], [0.0, 7.56, 17.13], [2.52, 5.04, 17.49], [0.0, 7.56, 19.57], [0.0, 5.03, 20.48], [2.5, 7.56, 20.37], [2.57, 5.08, 21.23], [0.0, 7.56, 23.79], [2.54, 5.0, 23.76], [5.05, 2.52, 7.22], [7.56, 0.0, 7.54], [5.05, 2.53, 9.6], [5.04, 10.08, 10.5], [7.56, 2.52, 10.5], [7.56, 0.0, 11.38], [5.04, 2.52, 13.46], [7.56, 0.0, 13.82], [5.04, 2.52, 17.13], [7.56, 0.0, 17.49], [5.04, 2.52, 19.57], [5.03, 0.02, 20.37], [7.58, 2.52, 20.48], [7.51, 10.04, 21.23], [5.04, 2.52, 23.79], [7.54, 0.04, 23.76], [5.05, 7.57, 7.22], [7.56, 5.04, 7.54], [5.05, 7.57, 9.6], [5.04, 5.04, 10.5], [7.56, 7.56, 10.5], [7.56, 5.04, 11.38], [5.04, 7.56, 13.46], [7.56, 5.04, 13.82], [5.04, 7.56, 17.13], [7.56, 5.04, 17.49], [5.04, 7.56, 19.57], [5.05, 5.02, 20.37], [7.59, 7.57, 20.37], [7.52, 5.1, 21.23], [5.05, 7.56, 24.64], [7.6, 5.06, 23.76], [4.27, 1.36, 36.0], [4.66, 9.5, 34.11], [4.27, 1.36, 32.16], [4.66, 9.5, 30.23], [4.32, 1.35, 28.28], [4.66, 9.6, 26.29], [8.15, 2.13, 36.0], [8.54, 0.19, 34.11], [8.15, 2.13, 32.16], [8.54, 0.19, 30.22], [8.15, 2.13, 28.31], [8.58, 0.21, 26.5], [5.83, 3.68, 36.0], [6.21, 1.74, 34.11], [5.82, 3.68, 32.16], [6.21, 1.75, 30.24], [5.78, 3.69, 28.28], [6.26, 1.76, 26.21], [1.95, 2.91, 36.0], [2.33, 0.97, 34.11], [1.95, 2.91, 32.16], [2.33, 0.97, 30.22], [1.95, 2.91, 28.31], [2.32, 1.01, 26.5], [9.7, 4.46, 36.0], [0.01, 2.52, 34.11], [9.7, 4.46, 32.16], [0.01, 2.52, 30.24], [9.7, 4.46, 28.31], [0.01, 2.52, 26.12], [7.38, 6.01, 36.0], [7.76, 4.07, 34.11], [7.38, 6.01, 32.16], [7.76, 4.07, 30.22], [7.38, 6.02, 28.29], [7.78, 4.03, 26.5], [5.05, 7.56, 36.0], [5.44, 5.62, 34.11], [5.05, 7.56, 32.16], [5.43, 5.62, 30.23], [5.05, 7.56, 28.29], [5.43, 5.52, 26.29], [3.5, 5.24, 36.0], [3.89, 3.29, 34.11], [3.5, 5.23, 32.16], [3.89, 3.29, 30.24], [3.51, 5.23, 28.29], [3.84, 3.28, 26.21], [1.17, 6.79, 36.0], [1.56, 4.85, 34.11], [1.17, 6.79, 32.16], [1.56, 4.85, 30.22], [1.18, 6.83, 28.28], [1.52, 4.83, 26.5], [8.93, 8.34, 36.0], [9.32, 6.4, 34.11], [8.93, 8.34, 32.16], [9.32, 6.4, 30.24], [8.92, 8.29, 28.28], [9.33, 6.35, 26.21], [6.6, 9.89, 36.0], [6.99, 7.95, 34.11], [6.6, 9.89, 32.16], [6.98, 7.95, 30.23], [6.59, 9.89, 28.29], [7.09, 7.95, 26.29], [2.72, 9.11, 36.0], [3.11, 7.17, 34.11], [2.72, 9.11, 32.16], [3.11, 7.18, 30.23], [2.72, 9.1, 28.29], [3.01, 7.17, 26.29], [0.4, 0.58, 36.0], [0.78, 8.72, 34.11], [0.39, 0.58, 32.16], [0.78, 8.72, 30.24], [0.4, 0.58, 28.31], [0.76, 8.77, 26.21]], "largest_force_eV_per_A": 0.046}, "notes_on_the_results": {"warnings": ["The joined cell has rearranged, moving an atom of Te in Ba₂OTe by 1.2 Å, and another search could end elsewhere."]}, "run_times": ["structure search with the learned potential PET-MAD and D3 (142 atoms): 193 s on 16 vCPUs (AMD EPYC).", "r²SCAN+rVV10 potentials and edges of a bulk crystal in our DFT code (8 atoms): 6 s on 16 vCPUs (AMD EPYC).", "HSE06 band edges of a bulk crystal in our DFT code (8 atoms): 8 s on 16 vCPUs (AMD EPYC).", "r²SCAN+rVV10 relaxation of a slab in our DFT code, 3 runs (64 to 142 atoms): 50 to 613 s each on 16 vCPUs (AMD EPYC).", "r²SCAN+rVV10 single point of a slab in our DFT code (142 atoms): 275 s on 60 vCPUs (AMD EPYC).", "r²SCAN+rVV10 single point of a slab in our DFT code, 2 runs (64 to 78 atoms): 58 to 206 s each on 16 vCPUs (AMD EPYC)."]}